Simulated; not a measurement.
{"material": "I4₁/amd Sn(110) on P6₃22 CaTa₄O₁₁(10-12)", "family": "metals on semiconductors and insulators", "design": {"substrate": "CaTa4O11", "film": "Sn", "fit": 1}, "method": "One abrupt interface between two stoichiometric slabs in vacuum, at 0 K, with the film strained to the substrate. Indices are on the axes of each space group's standard setting. Each crystal was relaxed beforehand in r²SCAN+rVV10 in VASP. The learned potential PET-MAD ranked its faces and endings, and with D3 chose the arrangement, and but for magnetic metals and some other magnets set the film's thinning and inner displacements and each slab's far face, which DFT holds as they are. r²SCAN+rVV10 in our DFT code (PAW, 480 eV, dipole correction) relaxed up to 6 Å on each side of the interface, and the same atoms of each slab alone, for up to three pairs of endings. The values are those of the pair with the highest work of separation less the cost of its two cuts, which is the potential's less what the bare slabs gain in DFT. Band edges are those of the unstrained bulk crystals in HSE06, plus any spin–orbit shift from r²SCAN in VASP, lined up by the atoms' potentials in each slab's middle, and followed to the interface along any field there.", "check_against_measurements": {"summary": "The barriers were compared with published measurements on 249 pairs, whatever face was measured and with a pair's two barriers related by its measured gap, and were 0.45 eV off for electrons and 0.53 for holes (root mean square), with the largest misses on wide gaps. Their differences between two substrates under one metal beat predicting none, though for electrons only narrowly without the gaps of over 5 eV, but those between two metals on one substrate didn't: they were 0.44 eV off against 0.38, though 70% of those measured at 0.2 eV or more had the right sign. The works were compared with those of 62 pairs, mostly from liquid drops on ceramics or glass and then raised by 28% (the median by which the solid metals' calculated surface energies exceed their liquids' measured surface tensions), and were 0.76 J/m² too high on average, most of all on nitrides, SiC and diamond, and their differences were worse than predicting none (1.04 against 0.54 J/m²). The dipole is unchecked. Where two metals' barriers were calculated to differ by 0.65 eV or more, the measured difference was typically a third of that, so a ranking of metals is the calculation's, and may not hold in real contacts. The 25 electron barriers that were calculated at 0.6 eV or less, with 1.5 eV or more for holes, were 0.5 eV too low on average. About a fifth of the library was added after this comparison: most of its magnets, ordered alloys and semimetals, every crystal of over 24 atoms, and those with Pr, Nd or a noble gas. Eleven electron barriers with those metals, seven of them Cr's, were then 0.77 eV off, or 0.43 without Cr on BN, which was 2.2 eV too low. Three more were stopped unfinished.", "properties": {"electron barrier": {"bar": "missed, with an error in a change of substrate of 0.63 eV, against a bar of 0.40 and 1.31 for predicting no change", "least_change_taken_as_resolved": "0.65 eV"}, "hole barrier": {"bar": "missed, with an error in a change of substrate of 0.80 eV, against a bar of 0.40 and 1.71 for predicting no change", "least_change_taken_as_resolved": "0.8 eV"}}, "failed": {"a barrier's change between two metals on one substrate": "an error of 0.44 eV, against a bar of 0.40 and 0.38 for predicting no change", "work of separation": "an error in a change of 1.04 J/m², against a bar of 0.45 and 0.54 for predicting no change"}}, "known_limit": "Against measurements of liquid metals on crystals with a gap, this method's works of separation did worse than predicting no change. They are those of ideal, clean faces, and can be many times the measured ones, above all on diamond, SiC and nitrides.", "warnings": ["Only those faces of CaTa₄O₁₁ that have small cells were tried, so it may have one of lower energy.", "Nothing tests how far the two crystals would react in time, or whether this interface could be grown. Other faces, endings or oxygen contents can give very different values."], "caution": "Some of these results are doubtful; see the notes after them.", "substrate": {"formula": "CaTa4O11", "space_group": "P6_322", "lattice_lengths_A": [6.202, 6.202, 12.276], "face": "(10-12)", "cells_in_the_ending": 1, "outer_planes_before_relaxing": "Ta₂O₂, O₆ at 0.6 Å, CaTaO at 1.0 Å, Ta₂O₃ at 1.6 Å", "on_the_relaxed_bare_face": "each element's outermost atom lies at a depth of 0.0 Å for O, 0.8 Å for Ta and 1.2 Å for Ca", "hse06_gap_eV": 4.95, "r2scan_rvv10_gap_without_spin_orbit_coupling_eV": 4.12, "spin_orbit_coupling_included": true, "bare_ionisation_energy_eV": 7.98, "bare_electron_affinity_eV": 3.03}, "film": {"formula": "Sn", "space_group": "I4_1/amd", "lattice_lengths_A": [5.836, 5.836, 3.185], "face": "(110)", "cells_in_the_ending": 1, "outer_planes_before_relaxing": "Sn, Sn at 2.1 Å", "note": "The lattice lengths are the unstrained crystal's, and the bare levels the strained film's.", "bare_work_function_eV": 4.54}, "fit": "8 cells of Sn(110) on 1 of CaTa₄O₁₁(10-12), with [001] along [1-210], in 101.2 Å² and 208 atoms; the film is strained by −1.2% and −2.6% in the plane and +1.5% along its normal", "values": {"electron_barrier_eV": 0.97, "hole_barrier_eV": 3.99, "work_of_separation_J_per_m2": 0.62, "shortest_distance_across_A": 2.16, "interface_dipole_eV": 0.55}, "standard_errors": {}, "definitions": {"electron_barrier_eV": "The substrate's conduction edge less the Fermi level.", "hole_barrier_eV": "The Fermi level less the substrate's valence edge.", "work_of_separation_J_per_m2": "The energy to part the interface into two relaxed slabs, with the film still strained.", "shortest_distance_across_A": "The shortest distance between an atom of the substrate and one of the film.", "interface_dipole_eV": "How far joining raises the film's levels against the substrate's, from where a common vacuum level puts them."}, "search": ["the learned potential PET-MAD, with D3's dispersion, relaxed 32 placings, and has a work of separation of 0.64 J/m² for this one", "CaTa₄O₁₁ ends, before relaxing and in one cell of its face, in Ta₂O₂, O₆ at 0.6 Å, CaTaO at 1.0 Å, Ta₂O₃ at 1.6 Å", "Sn ends, before relaxing and in one cell of its face, in Sn, Sn at 2.1 Å"], "other_endings": [], "bonding": "shortest distance across 2.16 Å (Sn–O, the film's atom first); contacts within 1.17 times their covalent radii and 0.7 Å of both atoms' shortest: Sn–O 4.9 per nm² at 2.16–2.24 Å, Sn–Ta 4.0 per nm² at 2.98–3.18 Å", "structure": {"cell_A": [[6.202, 0.0, 0.0], [0.0, 16.313, 0.0], [0.0, 0.0, 46.08]], "symbols": "O O Ta Ta O O O O O O Ca Ta O O Ta Ta O O O O Ca Ta O O O O O O Ta Ta O O O O Ta Ta O O O O O O Ca Ta O O Ta Ta O O O O Ca Ta O O O O O O Ta Ta O O O O Ta Ta O O O O O O Ca Ta O O Ta Ta O O O O Ca Ta O O O O O O Ta Ta O O O O Ta Ta O O O O O O Ca Ta O O Ta Ta O O O O Ca Ta O O O O O O Ta Ta O O O O Ta Ta O O O O O O Ca Ta O O Ta Ta O O O O Ca Ta O O O O O O Ta Ta O O Sn Sn Sn Sn Sn Sn Sn Sn Sn Sn Sn Sn Sn Sn Sn Sn Sn Sn Sn Sn Sn Sn Sn Sn Sn Sn Sn Sn Sn Sn Sn Sn Sn Sn Sn Sn Sn Sn Sn Sn Sn Sn Sn Sn Sn Sn Sn Sn", "substrate_atoms": 160, "positions_from_the_learned_potential_A": [[3.52, 1.74, 7.07], [0.89, 11.97, 7.21], [5.05, 0.98, 7.75], [4.06, 9.02, 7.72], [1.58, 6.74, 7.49], [5.7, 9.68, 7.2], [2.38, 3.98, 7.55], [1.93, 14.85, 7.62], [2.39, 9.68, 7.22], [0.6, 1.58, 7.29], [6.18, 13.73, 8.18], [2.89, 5.69, 8.15], [4.28, 7.17, 7.89], [4.72, 15.5, 8.03], [2.03, 2.24, 8.42], [0.97, 10.57, 8.28], [5.04, 1.66, 9.39], [4.06, 9.75, 9.34], [4.72, 4.85, 8.85], [3.99, 13.25, 9.12], [0.07, 6.83, 9.34], [2.9, 14.9, 9.12], [0.77, 3.16, 9.63], [2.21, 11.35, 9.67], [2.14, 5.8, 9.85], [2.45, 0.59, 9.36], [6.0, 11.69, 9.59], [1.39, 14.0, 9.97], [4.12, 11.6, 10.21], [5.05, 3.53, 10.18], [0.52, 9.09, 10.0], [3.1, 3.09, 10.06], [0.02, 4.86, 11.07], [3.63, 15.09, 11.18], [1.98, 4.36, 11.25], [1.06, 12.55, 11.23], [4.66, 10.33, 11.61], [3.06, 12.35, 11.67], [5.6, 7.31, 11.61], [5.12, 2.34, 11.77], [5.41, 12.98, 11.63], [3.88, 4.76, 11.65], [3.16, 0.92, 11.97], [0.02, 9.19, 11.89], [1.0, 10.89, 12.19], [1.59, 2.92, 12.42], [5.33, 5.7, 12.68], [3.97, 13.86, 12.68], [1.57, 5.7, 12.68], [1.54, 13.86, 12.68], [1.59, 8.48, 12.94], [1.0, 0.51, 13.16], [3.1, 10.37, 13.35], [0.0, 2.21, 13.35], [3.87, 6.58, 13.68], [5.43, 14.73, 13.68], [5.2, 9.15, 13.71], [5.61, 4.07, 13.72], [3.1, 15.36, 13.74], [4.61, 1.19, 13.93], [1.12, 15.13, 14.13], [1.99, 6.97, 14.13], [3.69, 12.61, 14.16], [6.2, 6.56, 14.31], [3.1, 8.38, 15.09], [0.59, 2.33, 15.24], [5.09, 7.97, 15.27], [4.22, 16.12, 15.27], [1.51, 13.75, 15.46], [0.0, 15.89, 15.65], [2.51, 10.87, 15.68], [2.1, 5.79, 15.68], [2.33, 0.21, 15.72], [0.77, 8.36, 15.72], [6.2, 4.57, 16.05], [3.1, 12.73, 16.05], [4.1, 14.43, 16.24], [4.69, 6.46, 16.46], [2.23, 9.24, 16.72], [0.87, 1.08, 16.72], [4.67, 9.24, 16.72], [4.64, 1.08, 16.72], [4.69, 12.01, 16.98], [4.1, 4.05, 17.2], [0.0, 13.91, 17.39], [3.1, 5.75, 17.39], [0.77, 10.11, 17.72], [2.33, 1.96, 17.72], [2.1, 12.69, 17.76], [2.51, 7.6, 17.76], [6.2, 2.58, 17.79], [1.51, 4.73, 17.98], [4.22, 2.35, 18.17], [5.09, 10.51, 18.17], [0.59, 16.14, 18.2], [3.1, 10.1, 18.35], [0.0, 11.92, 19.13], [3.69, 5.87, 19.28], [1.99, 11.5, 19.31], [1.12, 3.35, 19.31], [4.61, 0.97, 19.51], [3.1, 3.12, 19.7], [5.61, 14.41, 19.72], [5.2, 9.32, 19.73], [5.43, 3.74, 19.76], [3.87, 11.9, 19.76], [3.1, 8.11, 20.09], [6.2, 16.26, 20.09], [1.0, 1.65, 20.28], [1.59, 10.0, 20.5], [5.33, 12.78, 20.76], [3.97, 4.62, 20.76], [1.57, 12.78, 20.76], [1.54, 4.62, 20.76], [1.59, 15.55, 21.02], [1.01, 7.6, 21.24], [3.12, 1.2, 21.41], [0.0, 9.32, 21.43], [3.87, 13.67, 21.78], [5.44, 5.5, 21.76], [5.18, 16.22, 21.82], [5.61, 11.15, 21.85], [3.11, 6.12, 21.84], [4.62, 8.27, 22.05], [1.11, 5.92, 22.16], [1.97, 14.09, 22.15], [3.7, 3.37, 22.27], [0.01, 13.63, 22.39], [3.07, 15.4, 23.23], [0.57, 9.4, 23.36], [5.09, 15.0, 23.33], [4.22, 6.88, 23.34], [1.53, 4.5, 23.51], [0.05, 6.65, 23.73], [2.56, 1.63, 23.83], [2.06, 12.67, 23.66], [2.41, 7.34, 23.85], [0.74, 15.44, 23.84], [6.18, 11.57, 24.18], [3.06, 3.54, 24.17], [4.15, 5.16, 24.32], [4.71, 13.46, 24.52], [2.24, 0.03, 24.9], [0.88, 8.15, 24.89], [4.56, 16.2, 24.86], [4.78, 8.08, 24.9], [4.85, 2.84, 25.17], [4.12, 11.22, 25.52], [0.11, 4.79, 25.33], [2.96, 12.85, 25.25], [0.67, 0.77, 25.82], [2.44, 9.01, 25.81], [2.14, 3.62, 25.86], [2.56, 14.61, 25.83], [0.04, 9.66, 26.03], [1.58, 11.98, 26.21], [4.22, 9.43, 26.15], [5.08, 1.24, 26.08], [0.76, 6.8, 26.27], [3.09, 1.03, 26.46], [1.65, 13.06, 39.01], [0.86, 15.09, 36.99], [0.09, 13.05, 34.84], [2.79, 15.14, 32.77], [1.48, 13.26, 30.77], [1.65, 15.34, 28.73], [1.65, 4.9, 39.01], [0.86, 6.93, 36.99], [0.09, 4.89, 34.84], [2.57, 6.94, 32.77], [1.44, 5.08, 30.61], [1.2, 7.17, 28.37], [3.2, 8.98, 39.01], [2.42, 11.01, 36.99], [1.64, 8.97, 34.84], [4.3, 11.08, 32.76], [2.94, 9.07, 30.77], [4.42, 10.76, 28.82], [4.75, 13.06, 39.01], [3.97, 15.09, 36.99], [3.19, 13.05, 34.84], [5.87, 15.14, 32.75], [4.56, 13.21, 30.5], [4.8, 15.63, 28.58], [3.2, 0.82, 39.01], [2.42, 2.85, 36.99], [1.64, 0.82, 34.84], [4.28, 2.98, 32.75], [3.25, 0.92, 30.71], [2.3, 2.63, 27.71], [4.75, 4.9, 39.01], [3.97, 6.93, 36.99], [3.19, 4.89, 34.84], [5.66, 6.92, 32.63], [4.49, 4.98, 30.39], [4.27, 7.5, 28.52], [0.1, 8.98, 39.01], [5.52, 11.01, 36.99], [4.74, 8.97, 34.84], [1.19, 11.13, 32.77], [6.15, 9.15, 30.72], [1.18, 10.53, 27.68], [0.1, 0.82, 39.01], [5.52, 2.85, 36.99], [4.74, 0.82, 34.84], [1.17, 2.98, 32.75], [0.22, 0.93, 30.69], [5.43, 2.75, 28.63]], "relaxed_positions_A": [[3.52, 1.74, 7.07], [0.89, 11.97, 7.21], [5.05, 0.98, 7.75], [4.06, 9.02, 7.72], [1.58, 6.74, 7.49], [5.7, 9.68, 7.2], [2.38, 3.98, 7.55], [1.93, 14.85, 7.62], [2.39, 9.68, 7.22], [0.6, 1.58, 7.29], [6.18, 13.73, 8.18], [2.89, 5.69, 8.15], [4.28, 7.17, 7.89], [4.72, 15.5, 8.03], [2.03, 2.24, 8.42], [0.97, 10.57, 8.28], [5.04, 1.66, 9.39], [4.06, 9.75, 9.34], [4.72, 4.85, 8.85], [3.99, 13.25, 9.12], [0.07, 6.83, 9.34], [2.9, 14.9, 9.12], [0.77, 3.16, 9.63], [2.21, 11.35, 9.67], [2.14, 5.8, 9.85], [2.45, 0.59, 9.36], [6.0, 11.69, 9.59], [1.39, 14.0, 9.97], [4.12, 11.6, 10.21], [5.05, 3.53, 10.18], [0.52, 9.09, 10.0], [3.1, 3.09, 10.06], [0.02, 4.86, 11.07], [3.63, 15.09, 11.18], [1.98, 4.36, 11.25], [1.06, 12.55, 11.23], [4.66, 10.33, 11.61], [3.06, 12.35, 11.67], [5.6, 7.31, 11.61], [5.12, 2.34, 11.77], [5.41, 12.98, 11.63], [3.88, 4.76, 11.65], [3.16, 0.92, 11.97], [0.02, 9.19, 11.89], [1.0, 10.89, 12.19], [1.59, 2.92, 12.42], [5.33, 5.7, 12.68], [3.97, 13.86, 12.68], [1.57, 5.7, 12.68], [1.54, 13.86, 12.68], [1.59, 8.48, 12.94], [1.0, 0.51, 13.16], [3.1, 10.37, 13.35], [0.0, 2.21, 13.35], [3.87, 6.58, 13.68], [5.43, 14.73, 13.68], [5.2, 9.15, 13.71], [5.61, 4.07, 13.72], [3.1, 15.36, 13.74], [4.61, 1.19, 13.93], [1.12, 15.13, 14.13], [1.99, 6.97, 14.13], [3.69, 12.61, 14.16], [6.2, 6.56, 14.31], [3.1, 8.38, 15.09], [0.59, 2.33, 15.24], [5.09, 7.97, 15.27], [4.22, 16.12, 15.27], [1.51, 13.75, 15.46], [0.0, 15.89, 15.65], [2.51, 10.87, 15.68], [2.1, 5.79, 15.68], [2.33, 0.21, 15.72], [0.77, 8.36, 15.72], [6.2, 4.57, 16.05], [3.1, 12.73, 16.05], [4.1, 14.43, 16.24], [4.69, 6.46, 16.46], [2.23, 9.24, 16.72], [0.87, 1.08, 16.72], [4.67, 9.24, 16.72], [4.64, 1.08, 16.72], [4.69, 12.01, 16.98], [4.1, 4.05, 17.2], [0.0, 13.91, 17.39], [3.1, 5.75, 17.39], [0.77, 10.11, 17.72], [2.33, 1.96, 17.72], [2.1, 12.69, 17.76], [2.51, 7.6, 17.76], [6.2, 2.58, 17.79], [1.51, 4.73, 17.98], [4.22, 2.35, 18.17], [5.09, 10.51, 18.17], [0.59, 16.14, 18.2], [3.1, 10.1, 18.35], [0.0, 11.92, 19.13], [3.69, 5.87, 19.28], [1.99, 11.5, 19.31], [1.12, 3.35, 19.31], [4.61, 0.97, 19.51], [3.1, 3.12, 19.7], [5.61, 14.41, 19.72], [5.2, 9.32, 19.73], [5.43, 3.74, 19.76], [3.87, 11.9, 19.76], [3.1, 8.11, 20.09], [6.2, 16.26, 20.09], [1.0, 1.65, 20.28], [1.59, 10.0, 20.5], [5.33, 12.78, 20.76], [3.97, 4.62, 20.76], [1.57, 12.78, 20.76], [1.54, 4.62, 20.76], [1.59, 15.55, 21.02], [1.01, 7.6, 21.24], [3.13, 1.18, 21.46], [0.01, 9.3, 21.47], [3.87, 13.67, 21.77], [5.44, 5.52, 21.76], [5.21, 16.21, 21.8], [5.6, 11.15, 21.82], [3.11, 6.12, 21.81], [4.62, 8.27, 22.05], [1.13, 5.92, 22.2], [1.97, 14.1, 22.18], [3.7, 3.38, 22.24], [0.02, 13.62, 22.37], [3.1, 15.43, 23.19], [0.56, 9.39, 23.35], [5.09, 14.97, 23.33], [4.23, 6.84, 23.33], [1.54, 4.48, 23.51], [0.04, 6.62, 23.74], [2.57, 1.62, 23.8], [2.08, 12.69, 23.66], [2.38, 7.27, 23.79], [0.79, 15.38, 23.79], [6.19, 11.57, 24.21], [3.08, 3.5, 24.19], [4.16, 5.15, 24.32], [4.7, 13.45, 24.48], [2.29, 0.0, 24.88], [0.87, 8.12, 24.9], [4.58, 16.17, 24.85], [4.77, 8.04, 24.88], [4.86, 2.78, 25.08], [4.12, 11.2, 25.48], [0.13, 4.75, 25.36], [2.95, 12.81, 25.28], [0.7, 0.73, 25.78], [2.44, 9.02, 25.68], [2.18, 3.59, 25.88], [2.58, 14.6, 25.81], [0.03, 9.6, 26.04], [1.53, 11.96, 26.17], [4.21, 9.4, 26.14], [5.12, 1.23, 26.09], [0.79, 6.8, 26.28], [3.12, 1.01, 26.42], [1.65, 13.19, 39.0], [0.86, 15.22, 36.98], [0.09, 13.18, 34.83], [2.47, 15.2, 32.8], [1.58, 13.24, 30.74], [1.58, 15.36, 28.66], [1.65, 5.03, 39.0], [0.86, 7.07, 36.98], [0.09, 5.03, 34.83], [2.26, 6.93, 32.69], [1.56, 5.0, 30.43], [1.14, 7.21, 28.41], [3.2, 9.11, 39.0], [2.41, 11.15, 36.98], [1.64, 9.11, 34.83], [4.06, 11.17, 32.76], [3.12, 9.08, 30.76], [4.43, 10.86, 28.78], [4.75, 13.19, 39.0], [3.96, 15.22, 36.98], [3.19, 13.18, 34.83], [5.58, 15.21, 32.74], [4.65, 13.25, 30.49], [4.73, 15.54, 28.53], [3.2, 0.96, 39.0], [2.41, 2.99, 36.98], [1.64, 0.95, 34.83], [4.07, 3.06, 32.69], [3.18, 0.86, 30.69], [2.34, 2.57, 27.77], [4.75, 5.03, 39.0], [3.96, 7.07, 36.98], [3.19, 5.03, 34.83], [5.37, 7.07, 32.66], [4.59, 5.05, 30.39], [4.17, 7.47, 28.45], [0.1, 9.11, 39.0], [5.51, 11.15, 36.98], [4.74, 9.11, 34.83], [0.92, 11.2, 32.77], [6.24, 9.22, 30.71], [1.16, 10.52, 27.74], [0.1, 0.96, 39.0], [5.51, 2.99, 36.98], [4.74, 0.95, 34.83], [0.94, 3.06, 32.72], [0.08, 1.0, 30.56], [5.49, 2.92, 28.52]], "largest_force_eV_per_A": 0.113}, "notes_on_the_results": {"warnings": ["The joined cell has rearranged, moving an atom of Sn in Sn by 2.1 Å, and another search could end elsewhere.", "Alone, the slab of CaTa₄O₁₁ has rearranged, moving an atom of O by 2.0 Å. Its bare levels are that slab's, and the work is measured against it."]}, "run_times": ["structure search with the learned potential PET-MAD and D3 (208 atoms): 664 s on 16 vCPUs (AMD EPYC).", "r²SCAN+rVV10 potentials and edges of a bulk crystal in our DFT code (32 atoms): 14 s on 16 vCPUs (AMD EPYC).", "HSE06 band edges of a bulk crystal in our DFT code (32 atoms): 20 s on 60 vCPUs (AMD EPYC).", "r²SCAN+rVV10 relaxation of a slab in our DFT code, 3 runs (48 to 208 atoms): 93 to 3,616 s each on 16 vCPUs (Intel Xeon).", "r²SCAN+rVV10 single point of a slab in our DFT code (208 atoms): 310 s on 60 vCPUs (Intel Xeon).", "r²SCAN+rVV10 single point of a slab in our DFT code, 2 runs (48 to 160 atoms): 54 to 443 s each on 16 vCPUs (Intel Xeon)."]}